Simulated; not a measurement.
{"series": "The wires of Ti (hcp) along [0001]", "what_changes": "the diameter, and with it the cross-section's shape and any surplus element", "about": "These values are gathered from the members' own records, and the series may have further members that aren't given here. A pair of members is compared in the methods that have both. The methods disagree on it if two put it in opposite orders, each by more than any stated margin, and it's otherwise too close to tell if one is within that margin. Signs are counted likewise. A percentage is null where the mean size is within the margin. Agreement between methods doesn't show that they're right.", "quantities": [{"quantity": "the ballistic conductance per area along [0001], in 1/(fΩ m²)", "methods_and_checks": ["Plane-wave DFT in VASP, for perfect, free-standing cuts through the crystal, relaxed in r²SCAN in their shortest repeat, and scaled to each other method's lattice. Sizes are nominal. The ballistic conductance counts the open channels at 300 K, and isn't a resistivity. It hasn't been checked against measurements."], "members": [{"member": "0.44 nm, of Ti4", "note": "A start with moments didn't settle or gave no result, so a lower magnetic state may be missed. It has moments in r²SCAN, unlike the bulk in these runs. r²SCAN tends to overestimate a metal's moments, so they may be too large or spurious. In r²SCAN and RPBE two starts ended in different states of the spins. In r²SCAN a start from larger moments didn't settle or gave no result.", "r²SCAN": 0.896, "PBEsol": 0.799, "RPBE": 0.748}, {"member": "0.58 nm, of Ti7", "note": "An atom moved by 0.6 Å from the ideal cut, so this has partly rebuilt itself, and may no longer have the named faces or the crystal's packing. A start with moments didn't settle or gave no result, so a lower magnetic state may be missed. It has moments in r²SCAN, unlike the bulk in these runs. r²SCAN tends to overestimate a metal's moments, so they may be too large or spurious. In r²SCAN and RPBE it has a gap, so only thermal carriers conduct, and their number is very unsure, as these functionals usually underestimate gaps. The work function is then counted from within that gap. In r²SCAN a start from larger moments didn't settle or gave no result.", "r²SCAN": 0.027, "PBEsol": 0.557, "RPBE": 0.19}, {"member": "0.79 nm, of Ti13", "note": "An atom moved by 0.9 Å from the ideal cut, so this has partly rebuilt itself, and may no longer have the named faces or the crystal's packing. A start with moments didn't settle or gave no result, so a lower magnetic state may be missed. It has moments in r²SCAN, unlike the bulk in these runs. r²SCAN tends to overestimate a metal's moments, so they may be too large or spurious. In r²SCAN a start from larger moments didn't settle or gave no result.", "r²SCAN": 0.324, "PBEsol": 0.457, "RPBE": 0.406}, {"member": "1.07 nm, of Ti24", "note": "It has moments in r²SCAN, unlike the bulk in these runs. r²SCAN tends to overestimate a metal's moments, so they may be too large or spurious. The methods differ by over half on the largest moment, which is part of their spread.", "r²SCAN": 0.436, "PBEsol": 0.686, "RPBE": 0.578}], "agreement": {"margin": 0.02, "all methods": {"on_each_member's_sign": {"agree": 4, "disagree": 0}, "on_each_pair's_order": {"agree": 5, "disagree": 1}}, "PBEsol against r²SCAN": {"on_each_member's_sign": {"agree": 4, "disagree": 0}, "on_each_pair's_order": {"agree": 5, "disagree": 1}, "mean_difference": 0.204, "mean_absolute_difference_as_percent_of_the_mean_size": 60.0, "mean_absolute_difference_in_changes_between_members_as_percent_of_their_mean_size": 73.5}, "RPBE against r²SCAN": {"on_each_member's_sign": {"agree": 4, "disagree": 0}, "on_each_pair's_order": {"agree": 6, "disagree": 0}, "mean_difference": 0.0597, "mean_absolute_difference_as_percent_of_the_mean_size": 31.8, "mean_absolute_difference_in_changes_between_members_as_percent_of_their_mean_size": 36.5}}}, {"quantity": "the excess energy over the bulk and any surplus element, for the nominal surface, in J/m²", "methods_and_checks": ["Plane-wave DFT in VASP, for perfect, free-standing cuts through the crystal, relaxed in r²SCAN in their shortest repeat, and scaled to each other method's lattice. Sizes are nominal. The ballistic conductance counts the open channels at 300 K, and isn't a resistivity. It hasn't been checked against measurements."], "members": [{"member": "0.44 nm, of Ti4", "note": "A start with moments didn't settle or gave no result, so a lower magnetic state may be missed. It has moments in r²SCAN, unlike the bulk in these runs. r²SCAN tends to overestimate a metal's moments, so they may be too large or spurious. In r²SCAN and RPBE two starts ended in different states of the spins. In r²SCAN a start from larger moments didn't settle or gave no result.", "r²SCAN": 2.33, "PBEsol": 2.44, "RPBE": 2.01}, {"member": "0.58 nm, of Ti7", "note": "An atom moved by 0.6 Å from the ideal cut, so this has partly rebuilt itself, and may no longer have the named faces or the crystal's packing. A start with moments didn't settle or gave no result, so a lower magnetic state may be missed. It has moments in r²SCAN, unlike the bulk in these runs. r²SCAN tends to overestimate a metal's moments, so they may be too large or spurious. In r²SCAN and RPBE it has a gap, so only thermal carriers conduct, and their number is very unsure, as these functionals usually underestimate gaps. The work function is then counted from within that gap. In r²SCAN a start from larger moments didn't settle or gave no result.", "r²SCAN": 2.22, "PBEsol": 2.37, "RPBE": 1.97}, {"member": "0.79 nm, of Ti13", "note": "An atom moved by 0.9 Å from the ideal cut, so this has partly rebuilt itself, and may no longer have the named faces or the crystal's packing. A start with moments didn't settle or gave no result, so a lower magnetic state may be missed. It has moments in r²SCAN, unlike the bulk in these runs. r²SCAN tends to overestimate a metal's moments, so they may be too large or spurious. In r²SCAN a start from larger moments didn't settle or gave no result.", "r²SCAN": 2.17, "PBEsol": 2.34, "RPBE": 1.93}, {"member": "1.07 nm, of Ti24", "note": "It has moments in r²SCAN, unlike the bulk in these runs. r²SCAN tends to overestimate a metal's moments, so they may be too large or spurious. The methods differ by over half on the largest moment, which is part of their spread.", "r²SCAN": 2.13, "PBEsol": 2.19, "RPBE": 1.84}], "agreement": {"margin": 0.03, "all methods": {"on_each_member's_sign": {"agree": 4, "disagree": 0}, "on_each_pair's_order": {"agree": 5, "disagree": 0, "too_close_to_tell": 1}}, "PBEsol against r²SCAN": {"on_each_member's_sign": {"agree": 4, "disagree": 0}, "on_each_pair's_order": {"agree": 5, "disagree": 0, "too_close_to_tell": 1}, "mean_difference": 0.122, "mean_absolute_difference_as_percent_of_the_mean_size": 5.5, "mean_absolute_difference_in_changes_between_members_as_percent_of_their_mean_size": 56.9}, "RPBE against r²SCAN": {"on_each_member's_sign": {"agree": 4, "disagree": 0}, "on_each_pair's_order": {"agree": 6, "disagree": 0}, "mean_difference": -0.275, "mean_absolute_difference_as_percent_of_the_mean_size": 12.4, "mean_absolute_difference_in_changes_between_members_as_percent_of_their_mean_size": 43.1}}}]}